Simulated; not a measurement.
{"material": "P4/mmm MnIr(112) on P-4m2 HgCdTe₂(112) [zincblende (110)]", "family": "metals on semiconductors and insulators", "design": {"substrate": "HgCdTe2", "film": "MnIr", "fit": 1}, "method": "One abrupt interface between two stoichiometric slabs in vacuum, at 0 K, with the film strained to the substrate. Indices are on the axes of each space group's standard setting. Each crystal was relaxed beforehand in r²SCAN+rVV10 in VASP. The learned potential PET-MAD ranked its faces and endings, and with D3 chose the arrangement, and but for magnetic metals and some other magnets set the film's thinning and inner displacements and each slab's far face, which DFT holds as they are. r²SCAN+rVV10 in our DFT code (PAW, 480 eV, dipole correction) relaxed up to 6 Å on each side of the interface, and the same atoms of each slab alone, for up to three pairs of endings. The values are those of the pair with the highest work of separation less the cost of its two cuts, which is the potential's less what the bare slabs gain in DFT. Band edges are those of the unstrained bulk crystals in HSE06, plus any spin–orbit shift from r²SCAN in VASP, lined up by the atoms' potentials in each slab's middle, and followed to the interface along any field there.", "check_against_measurements": {"summary": "The barriers were compared with published measurements on 249 pairs, whatever face was measured and with a pair's two barriers related by its measured gap, and were 0.45 eV off for electrons and 0.53 for holes (root mean square), with the largest misses on wide gaps. Their differences between two substrates under one metal beat predicting none, though for electrons only narrowly without the gaps of over 5 eV, but those between two metals on one substrate didn't: they were 0.44 eV off against 0.38, though 70% of those measured at 0.2 eV or more had the right sign. The works were compared with those of 62 pairs, mostly from liquid drops on ceramics or glass and then raised by 28% (the median by which the solid metals' calculated surface energies exceed their liquids' measured surface tensions), and were 0.76 J/m² too high on average, most of all on nitrides, SiC and diamond, and their differences were worse than predicting none (1.04 against 0.54 J/m²). The dipole is unchecked. Where two metals' barriers were calculated to differ by 0.65 eV or more, the measured difference was typically a third of that, so a ranking of metals is the calculation's, and may not hold in real contacts. The 25 electron barriers that were calculated at 0.6 eV or less, with 1.5 eV or more for holes, were 0.5 eV too low on average. About a fifth of the library was added after this comparison: most of its magnets, ordered alloys and semimetals, every crystal of over 24 atoms, and those with Pr, Nd or a noble gas. Eleven electron barriers with those metals, seven of them Cr's, were then 0.77 eV off, or 0.43 without Cr on BN, which was 2.2 eV too low. Three more were stopped unfinished.", "properties": {"electron barrier": {"bar": "missed, with an error in a change of substrate of 0.63 eV, against a bar of 0.40 and 1.31 for predicting no change", "least_change_taken_as_resolved": "0.65 eV"}, "hole barrier": {"bar": "missed, with an error in a change of substrate of 0.80 eV, against a bar of 0.40 and 1.71 for predicting no change", "least_change_taken_as_resolved": "0.8 eV"}}, "failed": {"a barrier's change between two metals on one substrate": "an error of 0.44 eV, against a bar of 0.40 and 0.38 for predicting no change", "work of separation": "an error in a change of 1.04 J/m², against a bar of 0.45 and 0.54 for predicting no change"}}, "known_limit": "Against measurements of liquid metals on crystals with a gap, this method's works of separation did worse than predicting no change. They are those of ideal, clean faces, and can be many times the measured ones, above all on diamond, SiC and nitrides.", "warnings": ["Spin–orbit coupling may close or invert HgCdTe₂'s gap, which these edges don't allow for, so they may be out by a few tenths of an eV.", "r²SCAN often makes a magnetic metal's moments too large, as it may MnIr's.", "HgCdTe₂ is a small ordered cell, which stands for a crystal whose mixed atoms are usually disordered. Its gap and band edges may differ from a random one's by a few tenths of an eV.", "Nothing tests how far the two crystals would react in time, or whether this interface could be grown. Other faces, endings or oxygen contents can give very different values."], "caution": "Some of these results are doubtful; see the notes after them.", "substrate": {"formula": "HgCdTe2", "space_group": "P-4m2", "lattice_lengths_A": [4.609, 4.609, 6.555], "face": "(112)", "cells_in_the_ending": 1, "outer_planes_before_relaxing": "HgCdTe₂, HgCdTe₂ at 2.3 Å", "on_the_relaxed_bare_face": "each element's outermost atom lies at a depth of 0.0 Å for Te, 0.8 Å for Hg and 0.9 Å for Cd", "hse06_gap_eV": 0.43, "r2scan_rvv10_gap_without_spin_orbit_coupling_eV": 0.29, "spin_orbit_coupling_included": true, "bare_ionisation_energy_eV": 5.16, "bare_electron_affinity_eV": 4.72}, "film": {"formula": "MnIr", "space_group": "P4/mmm", "lattice_lengths_A": [2.728, 2.728, 3.598], "face": "(112)", "cells_in_the_ending": 1, "outer_planes_before_relaxing": "MnIr, MnIr at 1.3 Å, MnIr at 2.6 Å", "on_the_relaxed_bare_face": "each element's outermost atom lies at a depth of 0.0 Å for Mn and 0.2 Å for Ir", "note": "The lattice lengths are the unstrained crystal's, and the bare levels the strained film's.", "bare_work_function_eV": 4.32}, "fit": "3 cells of MnIr(112) on 1 of HgCdTe₂(112), with [20-1] along [1-10], in 60.3 Å² and 94 atoms; the film is strained by +1.0% and −2.3% in the plane and +0.7% along its normal", "values": {"electron_barrier_eV": -0.41, "hole_barrier_eV": 0.84, "work_of_separation_J_per_m2": 1.92, "shortest_distance_across_A": 2.65, "interface_dipole_eV": 0.01}, "standard_errors": {"electron_barrier_eV": 0.41, "hole_barrier_eV": 0.41, "interface_dipole_eV": 0.41}, "definitions": {"electron_barrier_eV": "The substrate's conduction edge less the Fermi level.", "hole_barrier_eV": "The Fermi level less the substrate's valence edge.", "work_of_separation_J_per_m2": "The energy to part the interface into two relaxed slabs, with the film still strained.", "shortest_distance_across_A": "The shortest distance between an atom of the substrate and one of the film.", "interface_dipole_eV": "How far joining raises the film's levels against the substrate's, from where a common vacuum level puts them.", "standard_errors": "Rough allowances for tied endings, a field in a slab, charge in r²SCAN's bands or a semimetal's gap on the k-mesh. They aren't statistical, and leave out the method's own error."}, "search": ["the learned potential PET-MAD, with D3's dispersion, relaxed 32 placings, and has a work of separation of 2.18 J/m² for this one", "HgCdTe₂ ends, before relaxing and in one cell of its face, in HgCdTe₂, HgCdTe₂ at 2.3 Å", "MnIr ends, before relaxing and in one cell of its face, in MnIr, MnIr at 1.3 Å, MnIr at 2.6 Å", "HgCdTe₂'s indices are on its ordered cell's axes, and its (112) is the (110) face of its parent zincblende", "MnIr's (112) is (101) on the fcc-like axes that are often used for it", "the potential has no spin, and was given V in place of Mn", "in the search, magnetic MnIr kept its bulk's structure throughout"], "other_endings": [], "bonding": "shortest distance across 2.65 Å (Ir–Te, the film's atom first); contacts within 1.17 times their covalent radii and 0.7 Å of both atoms' shortest: Ir–Te 8.3 per nm² at 2.65–3.06 Å, Mn–Hg 5.0 per nm² at 2.67–2.89 Å, Ir–Cd 5.0 per nm² at 2.71–2.98 Å, Mn–Te 8.3 per nm² at 2.78–3.01 Å, Ir–Hg 3.3 per nm² at 2.91–2.96 Å, Mn–Cd 3.3 per nm² at 2.96–3.06 Å", "magnetism": ["bulk MnIr is antiferromagnetic, with 3.4 µB on Mn, which came lowest from 6 collinear starts in VASP's r²SCAN before it was relaxed, by 252 meV for each magnetic atom; longer and non-collinear orders weren't tried, and the real crystal's may differ", "in our DFT code's spheres, which differ from VASP's, its magnetic atoms nearest the interface have 3.8 to 3.9 µB on Mn, against 4.0 µB on Mn at the bare face; inside the slab they have 3.3 µB on Mn", "MnIr's cells are counted as magnetic ones, and its slab's moments needn't cancel", "with spins started as in the bulk, the joined cell has 13.6 µB, and its parts 11.8"], "moments_of_the_structures_atoms_bohr_magnetons": [0.0, 0.0, 0.0, 0.0, 0.0, 0.0, 0.0, 0.0, 0.0, 0.0, 0.0, 0.0, 0.0, 0.0, 0.0, 0.0, 0.0, 0.0, 0.0, 0.0, 0.0, 0.0, 0.0, 0.0, 0.0, 0.0, 0.0, 0.0, 0.0, 0.0, 0.0, 0.0, 0.02, -0.0, 0.01, 0.01, -0.03, 0.02, 0.01, -0.02, 3.98, -0.01, -3.52, 0.05, 3.37, -0.03, -3.37, 0.02, 3.3, -0.06, -3.35, 0.02, 3.38, -0.02, -3.44, 0.16, 3.84, 0.05, 3.97, -0.01, -3.53, 0.04, 3.37, -0.03, -3.38, 0.02, 3.32, -0.05, -3.34, 0.01, 3.4, -0.03, -3.42, 0.1, 3.87, 0.07, 3.97, -0.02, -3.52, 0.05, 3.37, -0.04, -3.38, 0.03, 3.29, -0.06, -3.3, 0.04, 3.37, -0.01, -3.44, 0.11, 3.8, 0.05], "structure": {"cell_A": [[6.518, 0.0, 0.0], [0.0, 9.244, 0.0], [0.0, 0.0, 48.0]], "symbols": "Te Hg Cd Te Te Hg Cd Te Te Hg Cd Te Te Hg Cd Te Te Hg Cd Te Te Hg Cd Te Te Hg Cd Te Te Hg Cd Te Te Hg Cd Te Te Hg Cd Te Mn Ir Mn Ir Mn Ir Mn Ir Mn Ir Mn Ir Mn Ir Mn Ir Mn Ir Mn Ir Mn Ir Mn Ir Mn Ir Mn Ir Mn Ir Mn Ir Mn Ir Mn Ir Mn Ir Mn Ir Mn Ir Mn Ir Mn Ir Mn Ir Mn Ir Mn Ir Mn Ir", "substrate_atoms": 40, "positions_from_the_learned_potential_A": [[4.77, 6.88, 7.19], [6.07, 9.22, 8.01], [6.08, 4.57, 8.03], [4.72, 2.28, 7.23], [1.7, 4.58, 9.78], [3.41, 6.88, 9.63], [3.31, 2.25, 9.67], [1.68, 9.18, 9.78], [4.89, 2.23, 12.05], [0.0, 4.54, 12.05], [0.0, 9.17, 12.05], [4.89, 6.86, 12.06], [1.63, 9.17, 14.36], [3.26, 2.25, 14.36], [3.26, 6.87, 14.36], [1.63, 4.56, 14.37], [4.89, 6.88, 16.67], [0.0, 9.19, 16.68], [0.0, 4.57, 16.68], [4.89, 2.26, 16.68], [1.63, 4.58, 18.98], [3.26, 6.89, 18.99], [3.26, 2.27, 18.99], [1.63, 9.21, 18.99], [4.89, 2.28, 21.29], [0.0, 4.6, 21.3], [0.0, 9.22, 21.3], [4.89, 6.91, 21.3], [1.63, 9.23, 23.6], [3.26, 2.3, 23.61], [3.26, 6.92, 23.61], [1.63, 4.61, 23.61], [4.78, 6.97, 26.0], [6.43, 0.02, 25.77], [6.45, 4.69, 25.8], [4.86, 2.35, 25.95], [1.18, 4.7, 28.42], [3.8, 6.4, 28.57], [3.91, 1.93, 28.5], [1.3, 0.14, 28.56], [5.25, 5.19, 40.81], [3.07, 3.65, 40.81], [3.15, 1.4, 39.49], [5.32, 2.94, 39.49], [3.22, 3.76, 38.16], [5.4, 5.3, 38.16], [5.47, 3.04, 36.84], [3.3, 1.5, 36.84], [5.55, 5.41, 35.51], [3.38, 3.87, 35.51], [3.45, 1.61, 34.19], [5.62, 3.15, 34.19], [3.53, 3.98, 32.86], [5.7, 5.52, 32.86], [5.78, 3.26, 31.54], [3.6, 1.72, 31.54], [1.51, 2.54, 30.21], [3.68, 4.08, 30.21], [0.9, 2.11, 40.81], [5.25, 0.57, 40.81], [5.32, 7.56, 39.49], [0.98, 9.1, 39.49], [5.4, 0.68, 38.16], [1.05, 2.22, 38.16], [1.13, 9.21, 36.84], [5.47, 7.67, 36.84], [1.2, 2.33, 35.51], [5.55, 0.79, 35.51], [5.62, 7.77, 34.19], [1.28, 0.07, 34.19], [5.7, 0.89, 32.86], [1.35, 2.43, 32.86], [1.43, 0.18, 31.54], [5.78, 7.88, 31.54], [3.68, 8.7, 30.21], [5.85, 1.0, 30.21], [3.07, 8.28, 40.81], [0.9, 6.73, 40.81], [0.98, 4.48, 39.49], [3.15, 6.02, 39.49], [1.05, 6.84, 38.16], [3.22, 8.38, 38.16], [3.3, 6.13, 36.84], [1.13, 4.58, 36.84], [3.38, 8.49, 35.51], [1.2, 6.95, 35.51], [1.28, 4.69, 34.19], [3.45, 6.23, 34.19], [1.35, 7.06, 32.86], [3.53, 8.6, 32.86], [3.6, 6.34, 31.54], [1.43, 4.8, 31.54], [5.85, 5.62, 30.21], [1.51, 7.16, 30.21]], "relaxed_positions_A": [[4.77, 6.88, 7.19], [6.07, 9.22, 8.01], [6.08, 4.57, 8.03], [4.72, 2.28, 7.23], [1.7, 4.58, 9.78], [3.41, 6.88, 9.63], [3.31, 2.25, 9.67], [1.68, 9.18, 9.78], [4.89, 2.23, 12.05], [0.0, 4.54, 12.05], [0.0, 9.17, 12.05], [4.89, 6.86, 12.06], [1.63, 9.17, 14.36], [3.26, 2.25, 14.36], [3.26, 6.87, 14.36], [1.63, 4.56, 14.37], [4.89, 6.88, 16.67], [0.0, 9.19, 16.68], [0.0, 4.57, 16.68], [4.89, 2.26, 16.68], [1.63, 4.58, 18.98], [3.26, 6.89, 18.99], [3.26, 2.27, 18.99], [1.63, 9.21, 18.99], [4.89, 2.28, 21.29], [0.0, 4.6, 21.3], [0.0, 9.22, 21.3], [4.89, 6.91, 21.3], [1.63, 9.23, 23.6], [3.26, 2.3, 23.61], [3.26, 6.92, 23.61], [1.63, 4.61, 23.61], [4.85, 6.92, 25.95], [6.51, -0.02, 25.89], [6.51, 4.65, 25.9], [4.91, 2.33, 25.88], [1.42, 4.85, 28.48], [3.94, 6.53, 28.57], [3.96, 1.97, 28.48], [1.16, 0.1, 28.54], [5.23, 5.22, 40.73], [3.06, 3.68, 40.73], [3.14, 1.42, 39.41], [5.31, 2.97, 39.41], [3.21, 3.79, 38.08], [5.38, 5.33, 38.08], [5.46, 3.07, 36.76], [3.29, 1.53, 36.76], [5.54, 5.44, 35.43], [3.36, 3.9, 35.43], [3.43, 1.64, 34.09], [5.6, 3.18, 34.12], [3.5, 4.0, 32.8], [5.68, 5.55, 32.8], [5.7, 3.28, 31.45], [3.59, 1.75, 31.43], [1.44, 2.56, 30.11], [3.61, 4.11, 30.15], [0.89, 2.14, 40.73], [5.23, 0.6, 40.73], [5.31, 7.59, 39.41], [0.96, 9.13, 39.41], [5.38, 0.71, 38.08], [1.04, 2.25, 38.08], [1.11, 9.24, 36.76], [5.46, 7.7, 36.76], [1.19, 2.36, 35.43], [5.54, 0.82, 35.43], [5.61, 7.8, 34.09], [1.27, 0.09, 34.13], [5.67, 0.91, 32.82], [1.32, 2.44, 32.78], [1.41, 0.17, 31.49], [5.77, 7.91, 31.44], [3.65, 8.77, 30.12], [5.82, 1.01, 30.21], [3.06, 8.3, 40.73], [0.89, 6.76, 40.73], [0.96, 4.51, 39.41], [3.14, 6.05, 39.41], [1.04, 6.87, 38.08], [3.21, 8.41, 38.08], [3.29, 6.15, 36.76], [1.11, 4.61, 36.76], [3.36, 8.52, 35.43], [1.19, 6.98, 35.43], [1.25, 4.71, 34.11], [3.44, 6.27, 34.11], [1.33, 7.09, 32.78], [3.51, 8.63, 32.8], [3.58, 6.38, 31.44], [1.42, 4.84, 31.54], [5.87, 5.59, 30.18], [1.48, 7.17, 30.09]], "largest_force_eV_per_A": 0.05}, "notes_on_the_results": {"warnings": ["The Fermi level has reached r²SCAN's own conduction band, whose carriers hold it back, so the barriers are less sure. The edges are read just behind the relaxed atoms.", "A negative barrier's size isn't reliable, since the edges were corrected after the charge had settled, and the k-mesh misses the band's extremum. It means that there is little or no barrier, and that the other is about the gap."]}, "run_times": ["structure search with the learned potential PET-MAD and D3 (94 atoms): 184 s on 16 vCPUs (AMD EPYC).", "r²SCAN+rVV10 potentials and edges of a bulk crystal in our DFT code (4 atoms): 4 s on 16 vCPUs (AMD EPYC).", "HSE06 band edges of a bulk crystal in our DFT code (4 atoms): 8 s on 16 vCPUs (AMD EPYC).", "r²SCAN+rVV10 relaxation of a slab in our DFT code, 3 runs (40 to 94 atoms): 55 to 2,057 s each on 16 vCPUs (AMD EPYC).", "r²SCAN+rVV10 single point of a slab in our DFT code (94 atoms): 393 s on 60 vCPUs (AMD EPYC).", "r²SCAN+rVV10 single point of a slab in our DFT code, 2 runs (40 to 54 atoms): 65 to 193 s each on 16 vCPUs (AMD EPYC)."]}